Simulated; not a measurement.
{"formula": "Y2Cu7Al3", "space_group": "P2/m", "property": "orbital make-up of the electronic states", "method": {"name": "r²SCAN, with Löwdin's projections of the states", "program": "our DFT code", "known_error": "In our tests on 61 crystals, our DFT code and VASP agreed within 0.05 eV on a centre and 1 point on a share nine times in ten, but another choice of orbitals often changes a share by 10 to 60% of itself, and typically moves a centre by 0.1 eV, or by 0.3 for an early metal's d and 0.7 for a metal's p."}, "notes": ["Our DFT code projects the states on free atoms' orbitals, made orthogonal by Löwdin's method, and our own script averages over energy, so counts and shares are approximate.", "A shell's centre is the mean energy of the middle 80% of its filled states, over all its element's atoms, and its marks are the means around their 10% and 90% points. Its count includes its share of the bonds, so a formally empty shell has one too.", "Energies are from the Fermi level, and states are counted down to −12 eV, or −17 for Y 4d and Al 3p. A shell may have gaps between its marks, so its centre is a mean and needn't be a level. Weight in a distant band can pull a mark far out, and the centre too.", "Densities of states are of both spins, and are converged to about 5%, except beside narrow peaks and in dips. Those at the Fermi level are averaged over about 0.1 eV, so beside a steep edge they take in its tail.", "The rest of the states lies in shells that aren't named, such as most elements' outer s, or in no orbital, as between the atoms. Most metals' empty p shells aren't projected on, so their neighbours' counts and shares take in part of that weight.", "The d shell of Y is wide enough to take in part of the neighbours' states, so its weight in the filled states and at the Fermi level can be too high."], "values": {"filled_shells": {"Y 4d": {"electrons_per_atom": 2.3, "centre_eV": -2.36, "lower_mark_eV": -5.9, "upper_mark_eV": -0.3}, "Cu 3d": {"electrons_per_atom": 9.7, "centre_eV": -3.35, "lower_mark_eV": -4.4, "upper_mark_eV": -2.3}, "Al 3p": {"electrons_per_atom": 2.7, "centre_eV": -3.2, "lower_mark_eV": -6.7, "upper_mark_eV": -0.5}}, "states_at_the_fermi_level_per_eV_per_atom": 0.41, "mean_states_per_eV_per_atom_in_ranges_from_the_fermi_level": {"−1.5 to 0 eV": 0.48, "−0.3 to 0 eV": 0.44, "0 to 0.3 eV": 0.42, "0 to 1.5 eV": 0.32}, "shares_at_the_fermi_level_percent": {"Y 4d": 32, "Al 3p": 27, "Cu 3d": 15, "the rest": 25}, "states_at_the_fermi_level_per_eV_per_atom_of_its_element": {"Y 4d": 0.79, "Cu 3d": 0.11, "Al 3p": 0.45}}, "structure": {"cell": {"a": 5.083, "b": 4.114, "c": 8.817, "beta": 90.95}, "sites": [["Y", "2m", 0.2522, 0, 0.2472], ["Cu", "1b", 0, 0.5, 0], ["Cu", "1e", 0.5, 0.5, 0], ["Cu", "1f", 0, 0.5, 0.5], ["Cu", "2m", 0.2452, 0, 0.5834], ["Cu", "2m", 0.2518, 0, 0.9188], ["Al", "1h", 0.5, 0.5, 0.5], ["Al", "2n", 0.2359, 0.5, 0.756]], "relaxed_in": "r²SCAN", "starting_structure": "a guess, made by putting other elements into another crystal's structure, and relaxing or resizing it with learned potentials"}, "ground_state": {"method": "r²SCAN", "program": "our DFT code", "energy_above_hull_meV_per_atom": 0, "magnetic_order": "none"}, "notes_on_the_results": {"notes": ["Within 1.5 eV of the Fermi level the density of states, per eV and atom and averaged over about 0.1 eV, is highest (0.53) at −0.75 eV. Within 1.5 eV of the Fermi level it is lowest (0.21) at +1.45 eV."]}, "run_times": {"this_property": ["Our DFT code, r²SCAN single point with density of states (12 atoms, 252 k-points, 1,664-point k-mesh for the density of states): 44 s on 16 vCPUs (AMD EPYC)."]}}